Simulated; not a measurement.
{"reaction": "NbI5 + Si2Cl6 → Nb(SiCl3)I4 + SiCl3I", "what": "Silylation in the gas: I on Nb changes places with SiCl3 on the Si of Si2Cl6.", "about": "One reaction of two uncharged molecules in the gas. The first is a precursor for atomic layer or chemical vapour deposition, a fragment of one or the product of its earlier exchanges, and the other a co-reactant, etchant, by-product or radical that it may meet. Such reactions run where doses overlap, and are only analogues of those on a surface. The reaction was listed by rule, so the same pair may react faster in another way, and its molecules may never have been made. Each is taken as a monomer, though some, such as BH3 and many of Al's, dimerise. Formulas show which atoms are joined, and no multiple bonds.", "method": {"program": "PySCF 2.15.1, in Gaussian basis sets with density fitting. Elements beyond Kr have scalar-relativistic core potentials, and lighter ones no relativity.", "search": "The learned potential OrbMol-v2 searched each molecule's shapes, conformers and spins. It sought the path from random guesses with the bonds half made, and by drawing the free molecules together, and followed each saddle down on both sides. Isomers of one complex are taken to interconvert freely.", "structures": "The lowest few forms of each molecule and the lowest path's saddles were relaxed in ωB97X-D3(BJ), in def2-TZVP with def2-SVP on C and H. So were that path's intermediates, and the reactants' complex and the deepest one where the potential binds them by over 34 kJ/mol, in one whole spin. That functional also gave the harmonic vibrations (by finite differences), the dipoles, the Mayer bond orders and the Hirshfeld charges, whose free atoms are spherical, spin-restricted Hartree–Fock ones.", "energies": "Single points on those structures in def2-TZVPD, with no counterpoise correction. ωB97M-V is the main method, and each molecule has the spin that is lowest in it. Open shells are unrestricted, and so is a singlet saddle, pair's complex or molecule with a partly filled d shell, where ωB97X-D3(BJ) finds that lower. Those states were tested for stability only in that functional, from which the others start. The d⁰ molecules of Cr, Ru and Os were tested too, unless a doubt says otherwise, but are taken as open shells only where all four functionals prefer that by 8 kJ/mol or more, since exact exchange favours it. Other singlet molecules are restricted and untested. r²SCAN has no exact exchange, and usually puts barriers too low. Spin–orbit coupling is left out, but for the levels of free O, OH and halogen atoms, which are from separate first-order PBE0 runs in our DFT code.", "thermal_terms": "Ideal gases at 1 bar, of rigid rotors with unscaled harmonic vibrations, each in one conformer. The entropy of modes under about 100 cm⁻¹ is damped by Grimme's formula. All the methods share these terms."}, "known_errors": ["Against measurements on small molecules, ωB97M-V missed three of our five marks. Its reaction enthalpies are off by 7 kJ/mol on average (8%) in 27 cases with no transition metal, which passed, and by 20 (24%) in 14 with one, which missed. Its 16 rates of abstraction are off threefold on average, which passed. Its 12 other rates are off twentyfold, and their changes between like cases by 106%, which missed. The worst are its only two of transition metals: Ti(NMe2)4 with NH3 is ten million times too slow, for no known reason, and Fe(CO)4 with H2, which changes spin, 20,000 times too fast. Its 20 activation energies are off by 7 kJ/mol (42%), which missed. In that order CCSD(T), which lacks that Ti case, is off by 6%, 16%, elevenfold, eightfold and 21%. Four more cases have no calculated rate. Nearly all the rates are of silanes and germanes, and none is of Mo, W, Ru, Rh or Ir, nor of an exchange between centres, a silylation, an addition to an oxo or a transfer of O.", "In 47 random cases with a rate, most of them small, a separate search from other random starts gave one over ten times higher in 1 (2%), by 300,000 times, and over ten times lower in 2.", "DFT refines only the potential's lowest saddle for a stage, unless that fails. "], "molecules": {"NbI5": {"spin": "singlet", "reacting_bonds": ["Nb–I 2.60 Å, order 1.27"], "charges_e": ["Nb +0.46"], "dipole_D": 0.14, "symmetry_number": 6}, "Si2Cl6": {"spin": "singlet", "reacting_bonds": ["Si–Si 2.31 Å, order 0.90"], "charges_e": ["Si +0.24"], "dipole_D": 0.0, "symmetry_number": 6}, "Nb(SiCl3)I4": {"spin": "singlet", "reacting_bonds": ["Nb–Si 2.58 Å, order 0.92"], "charges_e": ["Nb +0.40"], "dipole_D": 1.98, "symmetry_number": 2}, "SiCl3I": {"spin": "singlet", "reacting_bonds": ["Si–I 2.39 Å, order 1.24"], "charges_e": ["Si +0.29"], "dipole_D": 0.48, "symmetry_number": 3}}, "reaction_enthalpy_at_298_K_kJ_mol": {"ωB97M-V": 1.8, "PW6B95-D3(BJ)": 10.0, "PBE0-D3(BJ)": 15.2, "r²SCAN-D4": 25.8, "range": "24.0 kJ/mol, 182% of their mean size", "signs": "too near zero to tell"}, "of_which_zero_point_kJ_mol": 0.4, "reaction_entropy_at_298_K_J_mol_K": 0.1, "ωB97M-V_reaction_free_energy_at_1_bar_kJ_mol": {"100 °C": 1.4, "200 °C": 0.9, "300 °C": 0.3, "400 °C": -0.3}, "paths": [{"whole_spin": "singlet", "tries": 216, "path": "The lowest found, which DFT didn't confirm whole, so it has no rate. A lower one may exist.", "stages": [{"no_saddle_in_DFT": "The potential has one between the reactants' complex and the products' complex. DFT converged one from it, but its descents didn't reach those minima.", "electronic_energy_of_the_potentials_saddle_over_the_free_reactants_kJ_mol": {"ωB97M-V": 223.9, "PW6B95-D3(BJ)": 182.1, "PBE0-D3(BJ)": 201.5, "r²SCAN-D4": 219.9, "range": "41.8 kJ/mol, 20% of their mean size", "signs": "agree"}}]}], "run_times": ["search over shapes, conformers and spins, with the learned potential OrbMol-v2, 4 runs (5 to 9 atoms): 12 to 27 s each on 4 vCPUs (AMD EPYC, Intel Xeon).", "ωB97X-D3(BJ) relaxations and vibrations, and single points in four functionals, in PySCF, 3 runs (5 to 8 atoms): 157 to 2,190 s each on 8 vCPUs (AMD EPYC).", "ωB97X-D3(BJ) relaxations and vibrations, and single points in four functionals, in PySCF (9 atoms): 4,550 s on 16 vCPUs (AMD EPYC).", "search for a reaction's path, with the learned potential OrbMol-v2, 2 runs (14 atoms): 398 to 870 s each on 16 vCPUs (AMD EPYC).", "ωB97X-D3(BJ) saddle search and vibrations, and single points in four functionals, in PySCF (14 atoms): 51,034 s on 32 vCPUs (AMD EPYC)."]}